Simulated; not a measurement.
{"series": "Local modes of Si_Hf–O_i(0) across hosts", "what_changes": "the host", "about": "These values are gathered from the members' own records, and the series may have further members that aren't given here. A pair of members is compared in the methods that have both. The methods disagree on it if two put it in opposite orders, each by more than any stated margin, and it's otherwise too close to tell if one is within that margin. Signs are counted likewise. A percentage is null where the mean size is within the margin. Agreement between methods doesn't show that they're right.", "quantities": [{"quantity": "the harmonic wavenumber of the highest local vibrational mode of the defect's light atoms and their neighbours, in cm⁻¹", "methods_and_checks": ["Plane-wave PAW DFT in VASP, by finite displacements, in cells of 64 to 224 sites. Each method relaxes the defect itself, on one fixed lattice. A mode counts as local only outside the host's phonon bands, so a defect with none may still vibrate faster than one whose mode lies in a gap between them. Another method's value is for the mode that is highest in r²SCAN, though it may not be that method's own highest. It's r²SCAN's value times their ratio, which may be from a smaller cell or fewer k-points. A small v is a vacancy. For modes of heavier atoms, r²SCAN passed a check against 45 measured lines in semiconductors, with none in an oxide. It found no mode for one. Its harmonic values of the rest were 2.0% off on average and 9% at worst, and its changes between defects in one host were 8% off, with the right sign in 269 of the 270 that were over 3%. HSE06 was about 2% off, and PBEsol and RPBE 3 to 4% too low."], "members": [{"member": "Hf₀.₅Zr₀.₅O₂ in hafnia's polar orthorhombic form, with Hf and Zr in alternate (001) planes", "note": "In r²SCAN it lies 30% above the host's phonon bands. The light atom with the largest share is O (53%), which is nearest to O at 1.43 Å and Si at 1.74 Å. Its form may be metastable in r²SCAN.", "r²SCAN": 1015.0, "HSE06": 1109.0, "PBEsol": 993.0, "RPBE": 974.0}, {"member": "monoclinic HfO₂", "note": "In r²SCAN it lies 20% above the host's phonon bands. The light atom with the largest share is O (46%), which is nearest to O at 1.44 Å and Si at 1.83 Å.", "r²SCAN": 981.0, "HSE06": 1087.0, "PBEsol": 947.0, "RPBE": 936.0}, {"member": "polar orthorhombic HfO₂", "note": "In r²SCAN it lies 31% above the host's phonon bands. The light atom with the largest share is O (53%), which is nearest to O at 1.43 Å and Si at 1.73 Å. Its form may be metastable in r²SCAN.", "r²SCAN": 1027.0, "HSE06": 1120.0, "PBEsol": 1004.0, "RPBE": 984.0}], "agreement": {"margin": 10.0, "all methods": {"on_each_member's_sign": {"agree": 3, "disagree": 0}, "on_each_pair's_order": {"agree": 2, "disagree": 0, "too_close_to_tell": 1}}, "HSE06 against r²SCAN": {"on_each_member's_sign": {"agree": 3, "disagree": 0}, "on_each_pair's_order": {"agree": 3, "disagree": 0}, "mean_difference": 97.7, "mean_absolute_difference_as_percent_of_the_mean_size": 9.7, "mean_absolute_difference_in_changes_between_members_as_percent_of_their_mean_size": 28.3}, "PBEsol against r²SCAN": {"on_each_member's_sign": {"agree": 3, "disagree": 0}, "on_each_pair's_order": {"agree": 3, "disagree": 0}, "mean_difference": -26.3, "mean_absolute_difference_as_percent_of_the_mean_size": 2.6, "mean_absolute_difference_in_changes_between_members_as_percent_of_their_mean_size": 26.1}, "RPBE against r²SCAN": {"on_each_member's_sign": {"agree": 3, "disagree": 0}, "on_each_pair's_order": {"agree": 2, "disagree": 0, "too_close_to_tell": 1}, "mean_difference": -43.0, "mean_absolute_difference_as_percent_of_the_mean_size": 4.3, "mean_absolute_difference_in_changes_between_members_as_percent_of_their_mean_size": 8.7}}}]}